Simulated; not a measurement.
{"material": "I-42d CdSnP₂(100) on Fm-3m CaS(100)", "family": "junctions of semiconductors and insulators", "design": {"substrate": "CaS", "film": "CdSnP2", "fit": 1}, "method": "One abrupt interface between two stoichiometric slabs in vacuum, at 0 K, with the film strained to the substrate. Indices are on the axes of each space group's standard setting. Each crystal was relaxed beforehand in r²SCAN+rVV10 in VASP. The learned potential PET-MAD ranked its faces and endings, and with D3 chose the arrangement, and but for magnetic metals and some other magnets set the film's thinning and inner displacements and each slab's far face, which DFT holds as they are. r²SCAN+rVV10 in our DFT code (PAW, 480 eV, dipole correction) relaxed up to 6 Å on each side of the interface, and the same atoms of each slab alone, for up to three pairs of endings. The values are those of the pair with the highest work of separation less the cost of its two cuts, which is the potential's less what the bare slabs gain in DFT. Band edges are those of the unstrained bulk crystals in HSE06, plus any spin–orbit shift from r²SCAN in VASP, lined up by the atoms' potentials in each slab's middle, and followed to the interface along any field there.", "check_against_measurements": {"summary": "The valence offsets were compared with published measurements on 103 pairs, whatever face was measured, and the conduction offsets on 40, many of them derived from measured gaps. They were 0.91 and 0.93 eV off (root mean square). Half of the valence offsets were within 0.38 eV, but 19 missed by over 1 eV, and the worst by 3.9 eV. Sorted afterwards, those with a face that is said to be made neutral by a partly filled plane, or with a warning of a field, did no better than predicting no change, and those with a gap of over 6 eV were about 1.2 eV off. The work and the dipole are unchecked. About a fifth of the library was added after this comparison: most of its magnets, ordered alloys and semimetals, every crystal of over 24 atoms, and those with Pr, Nd or a noble gas.", "properties": {"valence offset": {"bar": "missed, with a mean error in a change of 0.92 eV, against a bar of 0.35 and 1.76 for predicting no change", "least_change_taken_as_resolved": "0.95 eV"}, "conduction offset": {"bar": "missed, with a mean error in a change of 0.70 eV, against a bar of 0.35 and 1.42 for predicting no change", "least_change_taken_as_resolved": "0.95 eV"}}}, "warnings": ["Nothing tests how far the two crystals would react in time, or whether this interface could be grown. Other faces, endings or oxygen contents can give very different values."], "caution": "Some of these results are doubtful; see the notes after them.", "substrate": {"formula": "CaS", "space_group": "Fm-3m", "lattice_lengths_A": [5.684, 5.684, 5.684], "face": "(100)", "cells_in_the_ending": 1, "outer_planes_before_relaxing": "CaS, CaS at 2.8 Å", "on_the_relaxed_bare_face": "each element's outermost atom lies at a depth of 0.0 Å for S and 0.1 Å for Ca", "hse06_gap_eV": 3.4, "r2scan_rvv10_gap_without_spin_orbit_coupling_eV": 2.75, "spin_orbit_coupling_included": false, "bare_ionisation_energy_eV": 5.33, "bare_electron_affinity_eV": 1.94}, "film": {"formula": "CdSnP2", "space_group": "I-42d", "lattice_lengths_A": [5.911, 5.911, 11.564], "face": "(100)", "cells_in_the_ending": 1, "outer_planes_before_relaxing": "P₂, Cd₂Sn₂ at 1.5 Å, P₄ at 3.0 Å (the cut goes through a plane of P₄, and leaves it partly filled, with P₂)", "on_the_relaxed_bare_face": "each element's outermost atom lies at a depth of 0.0 Å for P, 1.5 Å for Sn and 1.7 Å for Cd", "note": "The lattice lengths are the unstrained crystal's, and the bare levels the strained film's.", "hse06_gap_eV": 1.2, "r2scan_rvv10_gap_without_spin_orbit_coupling_eV": 0.82, "spin_orbit_coupling_included": true, "bare_ionisation_energy_eV": 5.44, "bare_electron_affinity_eV": 4.24}, "fit": "1 cell of CdSnP₂(100) on 4 of CaS(100), with [010] along [001], in 64.6 Å² and 120 atoms; the film is strained by −1.7% and −3.9% in the plane and +3.3% along its normal", "values": {"valence_offset_eV": 0.07, "conduction_offset_eV": -2.12, "work_of_separation_J_per_m2": 0.36, "shortest_distance_across_A": 2.92, "interface_dipole_eV": 0.18, "alignment": "between types I and II, as the two valence edges are nearly level"}, "standard_errors": {}, "definitions": {"valence_offset_eV": "The film's valence edge less the substrate's.", "conduction_offset_eV": "The film's conduction edge less the substrate's.", "work_of_separation_J_per_m2": "The energy to part the interface into two relaxed slabs, with the film still strained.", "shortest_distance_across_A": "The shortest distance between an atom of the substrate and one of the film.", "interface_dipole_eV": "How far joining raises the film's levels against the substrate's, from where a common vacuum level puts them."}, "search": ["the learned potential PET-MAD, with D3's dispersion, relaxed 32 placings, and has a work of separation of 0.42 J/m² for this one", "CaS ends, before relaxing and in one cell of its face, in CaS, CaS at 2.8 Å", "CdSnP₂ ends, before relaxing and in one cell of its face, in P₂, Cd₂Sn₂ at 1.5 Å, P₄ at 3.0 Å (the cut goes through a plane of P₄, and leaves it partly filled, with P₂)"], "other_endings": [], "bonding": "shortest distance across 2.92 Å (P–Ca, the film's atom first); contacts within 1.17 times their covalent radii and 0.7 Å of both atoms' shortest: P–Ca 3.1 per nm² at 2.92–2.99 Å", "structure": {"cell_A": [[4.019, 4.019, 0.0], [-8.039, 8.039, 0.0], [0.0, 0.0, 57.6]], "symbols": "Ca S Ca S Ca S Ca S Ca S Ca S Ca S Ca S Ca S Ca S Ca S Ca S Ca S Ca S Ca S Ca S Ca S Ca S Ca S Ca S Ca S Ca S Ca S Ca S Ca S Ca S Ca S Ca S P P Cd Cd Sn Sn P P P P Cd Cd Sn Sn P P P P Cd Cd Sn Sn P P P P Cd Cd Sn Sn P P P P Cd Cd Sn Sn P P P P Cd Cd Sn Sn P P P P Cd Cd Sn Sn P P P P Cd Cd Sn Sn P P", "substrate_atoms": 56, "positions_from_the_learned_potential_A": [[-4.02, 4.02, 6.82], [-2.01, 6.03, 6.74], [-2.01, 6.03, 9.58], [0.0, 8.04, 9.61], [0.0, 8.04, 12.44], [-2.01, 6.03, 12.44], [-2.01, 6.03, 15.28], [0.0, 8.04, 15.28], [0.0, 8.04, 18.12], [-2.01, 6.03, 18.12], [-2.0, 6.03, 21.0], [-4.03, 4.03, 20.95], [-4.01, 4.03, 23.74], [-2.02, 6.05, 23.86], [-4.02, 8.04, 6.82], [-6.03, 6.03, 6.74], [-6.03, 6.03, 9.58], [-4.02, 8.04, 9.61], [-4.02, 8.04, 12.44], [-6.03, 6.03, 12.44], [-2.01, 10.05, 15.28], [-4.02, 8.04, 15.28], [-4.02, 8.04, 18.12], [-6.03, 6.03, 18.12], [-6.03, 6.04, 21.01], [-4.01, 8.03, 20.95], [-4.02, 8.05, 23.77], [-6.01, 6.03, 23.87], [-8.04, 8.04, 6.82], [-6.03, 10.05, 6.74], [-6.03, 10.05, 9.58], [-4.02, 12.06, 9.61], [0.0, 0.0, 12.44], [2.01, 2.01, 12.44], [2.01, 2.01, 15.28], [0.0, 0.0, 15.28], [0.0, 0.0, 18.12], [-6.03, 10.05, 18.12], [-6.03, 10.04, 20.97], [-4.02, 12.05, 20.94], [4.0, 4.02, 23.79], [-6.02, 10.0, 23.74], [0.0, 4.02, 6.82], [-2.01, 2.01, 6.74], [-2.01, 2.01, 9.58], [0.0, 4.02, 9.61], [-0.0, 4.02, 12.44], [-2.01, 2.01, 12.44], [2.01, 6.03, 15.28], [-0.0, 4.02, 15.28], [-0.0, 4.02, 18.12], [-2.01, 2.01, 18.12], [-2.0, 2.01, 20.98], [0.0, 4.03, 20.93], [0.02, 4.02, 23.77], [-2.02, 2.06, 23.76], [-3.9, 7.16, 50.86], [-3.92, 4.96, 50.77], [1.08, 4.23, 48.93], [-5.56, 8.01, 49.15], [-1.97, 8.05, 49.32], [-1.76, 4.35, 49.37], [-2.07, 6.16, 47.68], [-2.14, 2.31, 47.84], [-2.25, 10.05, 47.8], [1.85, 2.07, 47.82], [-4.18, 6.08, 46.29], [-0.07, 6.16, 46.2], [-0.19, 2.08, 46.29], [-4.18, 10.13, 46.26], [3.88, 4.1, 44.8], [-4.14, 8.13, 44.74], [-0.16, 4.09, 44.74], [-0.14, 8.12, 44.67], [1.88, 4.08, 43.22], [-6.18, 8.14, 43.21], [-2.16, 8.14, 43.21], [-2.14, 4.09, 43.21], [-2.15, 6.11, 41.75], [1.89, 6.12, 41.69], [-2.17, 10.12, 41.69], [1.87, 2.09, 41.62], [-4.15, 6.09, 40.16], [-0.15, 6.13, 40.16], [-0.15, 2.11, 40.15], [-4.15, 10.12, 40.16], [3.88, 4.1, 38.7], [-4.14, 8.13, 38.63], [-0.16, 4.09, 38.63], [-0.14, 8.12, 38.57], [1.88, 4.08, 37.11], [-6.18, 8.14, 37.11], [-2.16, 8.14, 37.1], [-2.14, 4.09, 37.1], [-2.15, 6.11, 35.64], [1.89, 6.12, 35.58], [-2.17, 10.12, 35.58], [1.87, 2.09, 35.51], [-4.15, 6.09, 34.05], [-0.15, 6.13, 34.05], [-0.15, 2.11, 34.05], [-4.15, 10.12, 34.05], [3.88, 4.1, 32.59], [-4.14, 8.13, 32.53], [-0.16, 4.09, 32.52], [-0.14, 8.12, 32.46], [1.89, 4.12, 30.99], [-6.21, 8.01, 31.07], [-2.14, 8.17, 30.97], [-2.15, 4.15, 31.01], [-2.18, 6.14, 29.43], [-2.05, 2.21, 29.49], [-2.34, 10.11, 29.39], [1.86, 1.98, 29.61], [-4.3, 6.86, 28.17], [-0.06, 5.61, 28.18], [-0.05, 1.93, 28.02], [-4.39, 9.72, 27.89], [3.04, 3.89, 26.62], [0.81, 3.9, 26.57]], "relaxed_positions_A": [[-4.02, 4.02, 6.82], [-2.01, 6.03, 6.74], [-2.01, 6.03, 9.58], [0.0, 8.04, 9.61], [0.0, 8.04, 12.44], [-2.01, 6.03, 12.44], [-2.01, 6.03, 15.28], [0.0, 8.04, 15.28], [0.0, 8.04, 18.12], [-2.01, 6.03, 18.12], [-2.0, 6.03, 20.99], [-4.02, 4.03, 20.96], [-4.01, 4.02, 23.73], [-2.01, 6.04, 23.89], [-4.02, 8.04, 6.82], [-6.03, 6.03, 6.74], [-6.03, 6.03, 9.58], [-4.02, 8.04, 9.61], [-4.02, 8.04, 12.44], [-6.03, 6.03, 12.44], [-2.01, 10.05, 15.28], [-4.02, 8.04, 15.28], [-4.02, 8.04, 18.12], [-6.03, 6.03, 18.12], [-6.03, 6.03, 20.99], [-4.0, 8.03, 20.97], [-4.01, 8.04, 23.76], [-6.01, 6.02, 23.92], [-8.04, 8.04, 6.82], [-6.03, 10.05, 6.74], [-6.03, 10.05, 9.58], [-4.02, 12.06, 9.61], [0.0, 0.0, 12.44], [2.01, 2.01, 12.44], [2.01, 2.01, 15.28], [0.0, 0.0, 15.28], [0.0, 0.0, 18.12], [-6.03, 10.05, 18.12], [-6.03, 10.04, 20.96], [-4.01, 12.05, 20.94], [4.01, 4.02, 23.75], [-6.01, 10.0, 23.77], [0.0, 4.02, 6.82], [-2.01, 2.01, 6.74], [-2.01, 2.01, 9.58], [0.0, 4.02, 9.61], [0.0, 4.02, 12.44], [-2.01, 2.01, 12.44], [2.01, 6.03, 15.28], [0.0, 4.02, 15.28], [0.0, 4.02, 18.12], [-2.01, 2.01, 18.12], [-2.0, 2.01, 20.97], [0.0, 4.03, 20.93], [0.01, 4.02, 23.73], [-2.01, 2.05, 23.79], [-3.91, 7.18, 50.81], [-3.94, 4.98, 50.72], [1.07, 4.26, 48.88], [-5.58, 8.03, 49.1], [-1.98, 8.07, 49.27], [-1.77, 4.37, 49.32], [-2.08, 6.18, 47.63], [-2.16, 2.34, 47.79], [-2.27, 10.07, 47.75], [1.83, 2.09, 47.77], [-4.2, 6.11, 46.24], [-0.09, 6.18, 46.16], [-0.2, 2.1, 46.24], [-4.2, 10.15, 46.21], [3.86, 4.13, 44.75], [-4.16, 8.16, 44.69], [-0.18, 4.12, 44.69], [-0.16, 8.14, 44.62], [1.87, 4.11, 43.17], [-6.2, 8.16, 43.17], [-2.18, 8.16, 43.16], [-2.16, 4.11, 43.16], [-2.17, 6.14, 41.7], [1.87, 6.15, 41.64], [-2.19, 10.15, 41.64], [1.85, 2.12, 41.57], [-4.16, 6.12, 40.11], [-0.17, 6.15, 40.11], [-0.17, 2.13, 40.11], [-4.17, 10.14, 40.11], [3.86, 4.13, 38.65], [-4.16, 8.16, 38.58], [-0.18, 4.12, 38.58], [-0.16, 8.14, 38.52], [1.87, 4.11, 37.06], [-6.2, 8.16, 37.06], [-2.18, 8.16, 37.05], [-2.16, 4.11, 37.05], [-2.17, 6.14, 35.59], [1.87, 6.15, 35.53], [-2.19, 10.15, 35.53], [1.85, 2.12, 35.46], [-4.16, 6.12, 34.01], [-0.17, 6.15, 34.01], [-0.17, 2.13, 34.0], [-4.17, 10.14, 34.0], [3.86, 4.13, 32.54], [-4.16, 8.16, 32.48], [-0.18, 4.12, 32.48], [-0.16, 8.14, 32.41], [1.88, 4.12, 30.92], [-6.22, 7.99, 31.02], [-2.15, 8.18, 30.91], [-2.17, 4.17, 30.96], [-2.2, 6.15, 29.38], [-2.08, 2.22, 29.46], [-2.33, 10.11, 29.32], [1.84, 1.97, 29.58], [-4.32, 6.89, 28.09], [-0.08, 5.59, 28.14], [-0.07, 1.92, 27.98], [-4.4, 9.74, 27.85], [3.03, 3.89, 26.57], [0.8, 3.88, 26.54]], "largest_force_eV_per_A": 0.024}, "notes_on_the_results": {"known_limit": "Our DFT code often warns that a k-mesh, which is shifted off Γ, lacks the crystal's symmetry. For 107 bulk crystals with that warning, the HSE06 gaps were within 0.1 eV of VASP's. Its effect on the slabs is untested. ", "warnings": ["CdSnP₂'s bare levels, and so the dipole, are those of its partly filled plane, and may be far from a real surface's. So may the line-up, where the crystals hardly bond."]}, "run_times": ["structure search with the learned potential PET-MAD and D3 (120 atoms): 169 s on 16 vCPUs (Intel Xeon).", "r²SCAN+rVV10 potentials and edges of a bulk crystal in our DFT code, 2 runs (2 to 8 atoms): 4 to 12 s each on 16 vCPUs (AMD EPYC).", "HSE06 band edges of a bulk crystal in our DFT code, 2 runs (2 to 8 atoms): 9 to 10 s each on 16 vCPUs (AMD EPYC, Intel Xeon).", "r²SCAN+rVV10 relaxation of a slab in our DFT code, 3 runs (56 to 120 atoms): 43 to 453 s each on 16 vCPUs (Intel Xeon).", "r²SCAN+rVV10 single point of a slab in our DFT code, 3 runs (56 to 120 atoms): 35 to 266 s each on 16 vCPUs (Intel Xeon)."]}